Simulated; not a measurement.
{"formula": "SrHf4(PO4)6", "space_group": "R-3", "property": "lattice thermal conductivity", "of": {"temperature_K": 300}, "method": {"name": "the phonons' Boltzmann equation with three-phonon, four-phonon and isotope scattering, and wave-like tunnelling between branches, on forces from r²SCAN", "program": "The DFT code, and phono3py 4.13, with our own scripts for the force constants, the four-phonon rates and the isotopes' scattering", "known_error": "In our test of r²SCAN near 300 K on 44 crystals that are bonded in three dimensions, it lay typically 13% above single crystals' measured values and 50% above polycrystals', and one in ten was off by a factor of 2. Our first tests had four-phonon rates from the quartic constants alone. With this record's method, on r²SCAN's or r²SCAN+rVV10's forces from the DFT code, 68 crystals' conductivities near 300 K lay a median of 12% above their measured values, and missed them by a factor of 1.3 on average. Most of those have no molecular ion."}, "notes": ["The crystal is taken as perfectly ordered, and any mixing of its elements on one kind of site, as in a solid solution, would usually lower the conductivity, and greatly if their masses differ widely.", "The conductivity is a mean over directions, for the perfect lattice as it is at 0 K, whether or not that survives to this temperature.", "The force constants were fitted to the forces in 48 randomly displaced supercells, with Born charges found by perturbation theory with r²SCAN.", "The strongest bonds set the cubic forces' share, which says little of a loosely held atom.", "The carriers' medians are weighted by the heat that each mode carries, and that of the free path needn't be the product of the other two. These medians follow whichever modes still carry the heat, so more scattering can raise them.", "Branches are counted from the lowest at each wavevector.", "The phonons' mesh has 225 wavevectors, and a listed mode's share of the heat is that of all its equivalent wavevectors together. The modes nearest Γ also stand for the longer waves that the mesh misses, so their shares, and those of the lowest frequencies, depend on the mesh. The four-phonon rates are sampled at random, so the lifetime and share of a mode that is scattered mostly that way can be far off.", "Tunnelling between branches is in the conductivity, and is left out of the shares of the heat and of the medians.", "An element's sites are numbered in the order in which the structure lists them.", "Wavevectors q are in the reciprocal axes of the conventional cell.", "The values leave out spin–orbit coupling.", "The remaining notes are on the crystal's structure and ground state.", "The gap in r²SCAN is typically 20 to 30% too narrow, by our tests."], "values": {"conductivity_W_per_m_K": 1.3, "conductivity_by_axis_W_per_m_K": {"a": 1.3, "b": 1.3, "c": 1.2}, "isotopically_pure_conductivity_W_per_m_K": 1.3, "conductivity_in_100_nm_grains_W_per_m_K": 1.1, "conductivity_by_axis_within_one_100_nm_grain_W_per_m_K": {"a": 1.1, "b": 1.1, "c": 1.1}, "frequency_below_which_heat_is_carried_in_100_nm_grains_cm-1": {"50%": 56, "90%": 196}, "percent_of_heat_by_the_lowest_three_branches_in_100_nm_grains": 43, "lattice_thermal_diffusivity_mm2_per_s": 0.67, "isochoric_heat_capacity_MJ_per_m3_K": 1.88, "heat_carriers": {"median_free_path_nm": 7.9, "median_speed_km_per_s": 2.6, "median_lifetime_ps": 3.1, "percent_of_heat_capacity_that_carries_half_the_heat": 0.78}, "frequency_below_which_heat_is_carried_cm-1": {"50%": 52, "90%": 173}, "percent_of_heat_by_frequency_cm-1": {"0 to 50": 46, "50 to 100": 33, "100 to 150": 9, "150 to 200": 3, "200 to 250": 2, "250 to 300": 1, "300 to 350": 1, "over 350": 4}, "percent_of_heat_by_branch": {"1": 17, "2": 19, "3": 14, "4": 12, "5": 7, "6": 1, "7 to 105": 30}, "modes_that_carry_the_most_heat": [{"branch": 2, "at": "q = (1/5, 0, 0)", "equivalent_wavevectors": 6, "frequency_cm-1": 32, "speed_km_per_s": 3.7, "lifetime_ps": 10, "percent_of_heat": 7.4}, {"branch": 2, "at": "q = (0, 1/5, 1/3)", "equivalent_wavevectors": 6, "frequency_cm-1": 29, "speed_km_per_s": 2.8, "lifetime_ps": 18, "percent_of_heat": 6.0}, {"branch": 1, "at": "q = (1/5, 0, 0)", "equivalent_wavevectors": 6, "frequency_cm-1": 28, "speed_km_per_s": 2.8, "lifetime_ps": 13, "percent_of_heat": 5.3}, {"branch": 1, "at": "q = (0, 1/5, 1/3)", "equivalent_wavevectors": 6, "frequency_cm-1": 27, "speed_km_per_s": 2.6, "lifetime_ps": 13, "percent_of_heat": 4.0}, {"branch": 1, "at": "q = (1/5, 0, 1/3)", "equivalent_wavevectors": 6, "frequency_cm-1": 31, "speed_km_per_s": 3.2, "lifetime_ps": 7.4, "percent_of_heat": 3.2}, {"branch": 3, "at": "q = (0, 0, 1/3)", "equivalent_wavevectors": 2, "frequency_cm-1": 27, "speed_km_per_s": 5.6, "lifetime_ps": 12, "percent_of_heat": 3.0}, {"branch": 4, "at": "q = (1/5, 0, 0)", "equivalent_wavevectors": 6, "frequency_cm-1": 42, "speed_km_per_s": 3.4, "lifetime_ps": 3.8, "percent_of_heat": 2.3}, {"branch": 2, "at": "q = (0, 0, 1/3)", "equivalent_wavevectors": 2, "frequency_cm-1": 18, "speed_km_per_s": 3.6, "lifetime_ps": 21, "percent_of_heat": 2.2}], "heat_capacity_weighted_anharmonic_linewidth_percent_of_frequency": 3.1, "cubic_forces_at_classical_thermal_displacements_percent_of_harmonic": 12, "four_phonon_percent_of_heat_carrying_phonons_scattering": 16, "tunnelling_percent_of_conductivity": 30}, "structure": {"cell": {"a": 8.682, "c": 23.375}, "sites": [["Sr", "3a", 0, 0, 0], ["Hf", "6c", 0, 0, 0.1493], ["Hf", "6c", 0, 0, 0.355], ["P", "18f", 0.007, 0.2901, 0.748], ["O", "18f", 0.0045, 0.1833, 0.0886], ["O", "18f", 0.0059, 0.8095, 0.1966], ["O", "18f", 0.0584, 0.2193, 0.4024], ["O", "18f", 0.0669, 0.219, 0.6979]], "relaxed_in": "r²SCAN", "starting_structure": "a guess, made by putting other elements into another crystal's structure, and relaxing or resizing it with learned potentials"}, "ground_state": {"method": "r²SCAN", "program": "dft", "energy_above_hull_meV_per_atom": 0, "magnetic_order": "none"}, "notes_on_the_results": {"notes": ["The isotopes' scattering is by Tamura's formula, with each atom's density of modes from our own sum over 9,523 wavevectors, in place of phono3py's widths.", "The four-phonon rates are our own sum of the golden rule. Beside the quartic constants, their amplitude has the cubic ones in second order, which cancel much of the quartic term where stiff bonds swing.", "Resonances, which the three-phonon rates already count, are subtracted from the four-phonon ones, and a rate that then falls below zero is set to zero.", "The conductivity along c may not be converged, since the mesh of phonons has no more wavevectors along c than the coarser one that checks it.", "The conductivity would be 15% higher without four-phonon scattering, and unchanged in the relaxation-time approximation.", "Our own correction for the longest sound waves, which phono3py's mesh samples poorly, gives 10% of the conductivity.", "The grains' walls are taken to scatter every phonon. The conductivity in grains includes 0.38 W/(m K) of tunnelling, which was calculated again with the walls' scattering added to the modes' widths. The values by axis within one grain include tunnelling.", "Tunnelling isn't calculated again for the mean values without four-phonon scattering and with one isotope of each element, but is held at 0.38 W/(m K).", "By the fitted force constants, the lowest optical mode at Γ is 43 cm⁻¹, moving the atoms mostly perpendicular to c, with 68% of its kinetic energy on Sr and 24% on O (14% on O4); and the lowest mode of the waves that double the cell, at q = (0, 1/2, 1), is 25 cm⁻¹, moving the atoms mostly perpendicular to c, with 56% of its kinetic energy on Sr, 25% on O (11% on O4) and 17% on Hf (13% on Hf1). Under 40 cm⁻¹ the fit can be off by tens of cm⁻¹, and can hide a weak instability. A mode can be low because its atoms are heavy, so these shares needn't show which atom is held most loosely.", "A separate calculation of its harmonic spectrum, by frozen waves, found no imaginary mode at its own wavevectors."]}, "run_times": {"this_property": ["Drawing of randomly displaced supercells: 4 s on 4 vCPUs (AMD EPYC).", "r²SCAN single point, 52 runs: from 10 s (105 atoms, 2 k-points) to 51 s (140 atoms, 2×2×2 k-mesh) on 16 vCPUs (AMD EPYC), summing to 22 min.", "r²SCAN DFPT permittivity and Born charges with their ground state (35 atoms, 25 k-points, further k-points of its own for the field's response): 36 s on 16 vCPUs (AMD EPYC).", "phono3py and our own script, phonon Boltzmann transport with three-phonon scattering and randomly sampled four-phonon processes, after a fit of force constants to given forces (35 atoms, 225 three-phonon q-points): 17 min on 16 vCPUs (AMD EPYC).", "Together these used 10 vCPU-hours."]}}